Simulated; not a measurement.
{"formula": "LaHfNi2Si2", "space_group": "P-3m1", "property": "orbital make-up of the electronic states", "method": {"name": "r²SCAN, with Löwdin's projections of the states", "program": "our DFT code", "known_error": "In our tests on 61 crystals, our DFT code and VASP agreed within 0.05 eV on a centre and 1 point on a share nine times in ten, but another choice of orbitals often changes a share by 10 to 60% of itself, and typically moves a centre by 0.1 eV, or by 0.3 for an early metal's d and 0.7 for a metal's p."}, "notes": ["Our DFT code projects the states on free atoms' orbitals, made orthogonal by Löwdin's method, and our own script averages over energy, so counts and shares are approximate.", "A shell's centre is the mean energy of the middle 80% of its filled states, over all its element's atoms, and its marks are the means around their 10% and 90% points. Its count includes its share of the bonds, so a formally empty shell has one too.", "Energies are from the Fermi level, and states are counted down to −12 eV, or −17 for La 5d, Hf 5d and Si 3p. A shell may have gaps between its marks, so its centre is a mean and needn't be a level. Weight in a distant band can pull a mark far out, and the centre too.", "Densities of states are of both spins, and are converged to about 5%, except beside narrow peaks and in dips. Those at the Fermi level are averaged over about 0.1 eV, so beside a steep edge they take in its tail.", "The rest of the states lies in shells that aren't named, such as most elements' outer s, or in no orbital, as between the atoms. Most metals' empty p shells aren't projected on, so their neighbours' counts and shares take in part of that weight.", "The d shell of La is wide enough to take in part of the neighbours' states, so its weight in the filled states and at the Fermi level can be too high.", "The f shell of La is empty in the free atom, so its count is mixed in from other states, and its weight in the filled states and at the Fermi level depends much on the projection.", "These states are calculated without spin–orbit coupling, which would split Hf 5d."], "values": {"filled_shells": {"La 5d": {"electrons_per_atom": 2.2, "centre_eV": -2.28, "lower_mark_eV": -6.8, "upper_mark_eV": -0.3}, "La 4f": {"electrons_per_atom": 0.2, "centre_eV": -1.71, "lower_mark_eV": -4.6, "upper_mark_eV": -0.3}, "Hf 5d": {"electrons_per_atom": 3.2, "centre_eV": -3.34, "lower_mark_eV": -7.5, "upper_mark_eV": -0.8}, "Ni 3d": {"electrons_per_atom": 8.8, "centre_eV": -2.3, "lower_mark_eV": -3.6, "upper_mark_eV": -1.1}, "Si 3p": {"electrons_per_atom": 3.1, "centre_eV": -3.11, "lower_mark_eV": -5.4, "upper_mark_eV": -0.8}}, "states_at_the_fermi_level_per_eV_per_atom": 0.52, "mean_states_per_eV_per_atom_in_ranges_from_the_fermi_level": {"−1.5 to 0 eV": 0.65, "−0.3 to 0 eV": 0.43, "0 to 0.3 eV": 0.53, "0 to 1.5 eV": 0.49}, "shares_at_the_fermi_level_percent": {"La 5d": 33, "Ni 3d": 31, "Si 3p": 14, "Hf 5d": 14, "La 4f": 2, "the rest": 7}, "states_at_the_fermi_level_per_eV_per_atom_of_its_element": {"La 5d": 1.01, "La 4f": 0.069, "Hf 5d": 0.42, "Ni 3d": 0.47, "Si 3p": 0.22}}, "structure": {"cell": {"a": 4.104, "c": 7.232}, "sites": [["La", "1a", 0, 0, 0], ["Hf", "1b", 0, 0, 0.5], ["Ni", "2d", "1/3", "2/3", 0.327], ["Si", "2d", "1/3", "2/3", 0.7051]], "relaxed_in": "r²SCAN", "starting_structure": "a guess, made by putting other elements into another crystal's structure, and relaxing or resizing it with learned potentials"}, "ground_state": {"method": "r²SCAN", "program": "our DFT code", "energy_above_hull_meV_per_atom": 4, "magnetic_order": "none"}, "notes_on_the_results": {"notes": ["Within 1.5 eV of the Fermi level the density of states, per eV and atom and averaged over about 0.1 eV, is highest (1.07) at −0.90 eV. Within 1.5 eV of the Fermi level it is lowest (0.34) at +1.25 eV."]}, "run_times": {"this_property": ["Our DFT code, r²SCAN single point with density of states (6 atoms, 500 k-points, 3,249-point k-mesh for the density of states): 14 s on 16 vCPUs (AMD EPYC)."]}}